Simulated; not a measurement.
{"material": "amorphous Si₅₃Mg₃₃Al₁₄ oxide", "family": "silicate, aluminate and oxynitride glasses", "design": {"Al": 14, "Mg": 33, "Sr": 0, "La": 0, "Y": 0, "Sc": 0, "Ta": 0, "Ti": 0, "nitrogen": 0}, "nominal_atomic_percent": {"Si": 20.39, "Mg": 12.69, "Al": 5.38, "O": 61.54}, "method": "One small cell of this glass, which a learned potential quenched from the melt. r²SCAN in the DFT code relaxed the atoms without spin, in a cell whose volume the potential had set, and HSE06 was run on the result. A gap lies between a cell's highest filled and lowest empty levels at Γ, so tail and defect states count. The formation energy is from the elements' crystals and O₂ and N₂ molecules, with no correction. The quench is many orders of magnitude faster than any real melt's, and the glass has no hydrogen or pores, so a deposited film may be denser or lighter. This composition may crystallise or unmix when it is really melted.", "check_against_measurements": "None of these values has been checked against measurements.", "atoms_in_the_cell": {"Al": 4, "Mg": 10, "O": 48, "Si": 16}, "shows_crystalline_order": false, "formation_energy_ev_per_atom": -2.942, "r2scan_gap_ev": 4.347, "hse06_gap_ev": 5.439, "relaxation": {"converged": true, "steps": 6, "energy_change_ev": -0.074, "largest_force_left_ev_per_angstrom": 0.032}, "structure_from_the_learned_potential": {"cubic_cell_side_angstrom": 10.097, "positions_angstrom": {"Al": [[4.313, 4.179, 2.069], [8.594, 1.033, 6.821], [6.344, 8.933, 0.868], [3.803, 3.152, 9.394]], "Mg": [[9.949, 1.338, 4.267], [4.393, 8.144, 9.085], [8.808, 9.14, 2.584], [0.153, 5.561, 3.568], [1.342, 3.005, 1.036], [5.215, 1.49, 7.267], [6.906, 1.578, 1.946], [6.46, 4.112, 9.588], [4.889, 5.251, 7.45], [3.326, 6.397, 4.553]], "O": [[7.153, 7.993, 2.078], [4.409, 9.734, 7.785], [9.811, 0.124, 5.889], [1.362, 2.453, 4.437], [5.385, 0.363, 1.184], [3.046, 0.139, 2.551], [1.828, 5.179, 4.495], [3.365, 2.049, 0.71], [1.756, 10.037, 7.539], [3.262, 1.888, 8.213], [2.706, 7.797, 3.071], [4.656, 7.968, 1.06], [5.403, 2.992, 2.858], [5.602, 8.876, 4.929], [4.771, 4.226, 0.428], [0.495, 9.796, 3.114], [6.946, 0.55, 6.437], [8.729, 0.978, 8.515], [4.739, 6.502, 5.879], [6.489, 3.637, 5.203], [0.411, 7.98, 7.043], [7.627, 3.149, 0.771], [10.069, 9.053, 9.571], [2.569, 6.37, 0.918], [2.671, 3.695, 2.525], [9.236, 7.198, 3.158], [2.294, 4.204, 9.49], [10.009, 4.281, 1.867], [6.972, 7.624, 6.788], [7.554, 5.327, 2.148], [4.32, 5.852, 2.79], [6.402, 8.285, 9.304], [2.007, 9.13, 5.061], [3.831, 3.618, 4.9], [5.175, 1.363, 4.96], [3.606, 6.382, 8.552], [5.23, 3.339, 8.167], [8.215, 2.922, 3.258], [1.005, 6.554, 9.084], [8.774, 2.417, 5.743], [8.049, 0.027, 0.888], [0.226, 1.457, 0.544], [8.888, 4.925, 4.788], [6.814, 6.662, 4.305], [3.093, 9.776, 9.927], [7.43, 0.358, 3.709], [8.679, 7.054, 8.71], [6.472, 5.739, 8.517]], "Si": [[6.383, 0.196, 4.935], [9.33, 0.435, 9.925], [2.003, 9.302, 3.405], [6.035, 7.401, 5.49], [3.735, 0.545, 1.123], [5.232, 2.922, 4.459], [0.985, 9.318, 6.336], [0.025, 7.729, 8.623], [2.321, 3.659, 4.131], [7.688, 6.74, 2.961], [8.435, 3.952, 1.923], [3.647, 7.048, 1.887], [3.062, 0.316, 8.367], [7.138, 7.179, 8.343], [8.114, 3.572, 4.836], [2.385, 5.837, 9.48]]}}, "structure_relaxed_by_dft": {"cubic_cell_side_angstrom": 10.097, "positions_angstrom": {"Al": [[4.315, 4.175, 2.058], [8.586, 1.027, 6.823], [6.317, 8.906, 0.881], [3.821, 3.152, 9.396]], "Mg": [[9.946, 1.359, 4.282], [4.378, 8.127, 9.058], [8.826, 9.11, 2.561], [0.144, 5.565, 3.583], [1.34, 3.034, 1.016], [5.192, 1.466, 7.273], [6.939, 1.573, 1.957], [6.485, 4.137, 9.601], [4.904, 5.244, 7.459], [3.349, 6.353, 4.544]], "O": [[7.149, 7.978, 2.081], [4.353, 9.683, 7.745], [9.792, 0.106, 5.875], [1.373, 2.45, 4.438], [5.384, 0.358, 1.17], [3.05, 0.137, 2.551], [1.827, 5.176, 4.491], [3.379, 2.057, 0.714], [1.708, 0.02, 7.549], [3.332, 1.871, 8.22], [2.674, 7.791, 3.072], [4.629, 7.968, 1.053], [5.395, 2.975, 2.856], [5.591, 8.875, 4.92], [4.779, 4.239, 0.42], [0.495, 9.808, 3.108], [6.932, 0.536, 6.442], [8.727, 0.971, 8.519], [4.743, 6.505, 5.886], [6.492, 3.63, 5.182], [0.453, 7.996, 7.056], [7.641, 3.144, 0.77], [0.002, 9.068, 9.578], [2.57, 6.332, 0.926], [2.676, 3.697, 2.525], [9.234, 7.197, 3.158], [2.289, 4.183, 9.497], [10.01, 4.28, 1.89], [6.958, 7.663, 6.793], [7.561, 5.315, 2.16], [4.321, 5.866, 2.794], [6.386, 8.305, 9.299], [2.016, 9.159, 5.071], [3.833, 3.634, 4.899], [5.148, 1.366, 4.98], [3.595, 6.352, 8.56], [5.254, 3.349, 8.166], [8.228, 2.892, 3.246], [1.001, 6.547, 9.101], [8.764, 2.404, 5.735], [8.087, 0.039, 0.905], [0.252, 1.477, 0.525], [8.884, 4.91, 4.767], [6.819, 6.667, 4.315], [3.085, 9.779, 9.916], [7.403, 0.361, 3.711], [8.679, 7.096, 8.705], [6.475, 5.763, 8.518]], "Si": [[6.363, 0.202, 4.939], [9.352, 0.45, 9.927], [1.998, 9.31, 3.411], [6.032, 7.41, 5.494], [3.726, 0.546, 1.117], [5.223, 2.919, 4.458], [0.985, 9.347, 6.341], [0.043, 7.744, 8.631], [2.317, 3.659, 4.126], [7.695, 6.726, 2.965], [8.442, 3.942, 1.925], [3.63, 7.043, 1.889], [3.05, 0.313, 8.359], [7.139, 7.207, 8.342], [8.111, 3.562, 4.817], [2.378, 5.811, 9.488]]}}, "run_times": ["a learned potential's quench at 7 K/ps in LAMMPS, 4 melts to a run, 4 runs (398 to 403 atoms): 2,911 to 3,661 s each on 4 vCPUs (Intel Xeon).", "a learned potential's quench of 6 small cells in LAMMPS (78 atoms): 218 s on 4 vCPUs (AMD EPYC).", "r²SCAN relaxation, 6 runs (78 atoms): 12 to 69 s each on 16 vCPUs (AMD EPYC, Intel Xeon).", "r²SCAN single point, 6 runs (78 atoms): 5 to 8 s each on 16 vCPUs (AMD EPYC).", "HSE06 single point, 6 runs (78 atoms): 12 to 34 s each on 16 vCPUs (AMD EPYC, Intel Xeon)."]}